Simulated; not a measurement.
{"film": "amorphous In–Ga–Zn oxide (In:Ga:Zn = 2:1:3)", "defect": "an added N₂ molecule", "series": "N₂ molecules in amorphous In–Ga–Zn oxide (In:Ga:Zn = 2:1:3), from site to site", "method": "Plane-wave PAW DFT in our DFT code, at the one k-point (¼, ¼, ¼) and at the film's own fixed lattice. r²SCAN found the structures, with the middle of a smooth cutoff at 330 eV in the searches and then at 540 eV. HSE06, DD-PBE0 and HISS are single points at those structures, at 510 eV. DD-PBE0 has 1/ε∞ = 0.26 of exact exchange, by the film's calculated ε∞, and HISS is a double range-separated hybrid. An even number of electrons was relaxed without spin, and then tested for a lower magnetic state in r²SCAN, but not in the hybrids. \"HSE06, relaxed\" is no single point, but has each structure converged again in HSE06. At each charge DFT relaxed starting structures about the site. Where a first round of those gave a form of the wanted sort, with an even number of electrons, a learned potential proposed more. The lowest form of that sort was taken, which needn't be the lowest in the cell. Where hops were searched, it then settled, step by step, into any lower minimum that it reaches with its charge kept, either over less than 0.2 eV or, if that minimum is no hop away, by a way no higher than its lowest hop. The film wasn't annealed about it. Only whole, neutral N₂ was searched. The first starts lay within about 3.5 Å of the chosen O, and were followed wherever they relaxed to. No dispersion correction was added, which would lower a molecule's energy in the film. Its turning and rattling are treated as harmonic vibrations, which is crude in a wide void. A formation energy counts from the free molecule at rest. The edges are from a 2×2×2 mesh through Γ. Electrons that spread over more than a quarter of the atoms are the band's, and give no value. Atoms' charges and spins, lengths and harmonic wavenumbers are r²SCAN's, the last with all but the defect's own atoms held. A free energy adds the ideal gases, those atoms' modes and an O₂'s spin states, less the chosen O's three modes for each O of the film that those atoms include or replace, and no other change in the film's vibrations or edges. To see whether the glass itself had relaxed, each of r²SCAN's forms was undone and relaxed, which can miss a gain. A form one hop away wasn't, and may include one. It's the end of a hop that was recorded, and others may end lower. In, Ga and Zn count as bonded to O, F or N within 2.65, 2.35 and 2.5 Å, and to Cl within 0.35 more. Two anions are bonded within 2.1 Å, or 2.3 with Cl. A metal's count of O leaves out an added O₂. Its bond to O is broken or made if it passes that length by 0.15 Å on both sides. Coordinates are in Å from the middle of the defect's anions, or from the O that has most of a lone hole, as are a form's distances to the chosen site and to other forms. The film's change leaves out any atom that is added or taken out, with its bonds.", "film's_making": "The film is modelled by 7 cubic, periodic and stoichiometric cells of 162 atoms, with no surface and no hydrogen of their own. A learned potential cooled each from a melt, at 10 K/ps from 1,900 to 700 K, at no pressure. 3 more of this film's cells were dropped for beginning to crystallise. r²SCAN relaxed the cells to zero pressure, though a cube keeps a shear stress of about 1 GPa, and aged them: it put a vacancy (neutral, and +2) or a proton at each O, or a hydride beside each metal atom, relaxed, undid that and relaxed again, and kept any form that was over 0.04 eV lower with no O–O or metal–metal bond. A wider search can still find lower ones. A sputtered or ALD film isn't made so, and its structure may differ.", "known_errors": "At 30 sites of ten such defects in three compositions, r²SCAN's search was repeated with up to twice the starts and other random shakes. Of their 55 forms, 51 kept their energy within 0.05 eV. The other four differed by 0.3 to 0.5 eV (20 to 35% of r²SCAN's mean gap), two each way, so a search can miss a lower form. In cells four times as large, relaxed again in r²SCAN at the lower cutoff and with no new search, 55 formation energies moved by 0.13 eV, and 39 levels by 0.12 (root mean squares; both about 9% of that gap). Those of charged added O, of two holes and of two trapped electrons moved by up to 0.5. At the same structures, 16 r²SCAN levels differed in VASP by 0.04 eV, and 47 formation energies by 0.08 (root mean squares; 3 and 6% of that gap).", "lab_check": "No energy or level of this defect in an amorphous film was compared with a measurement, so those and their trends with composition are unchecked.", "cell": {"atoms": "In24 Ga12 Zn36 O90", "side_Å": 12.56, "film's_density_g/cm³": 6.06}, "site": "cell 6, site 131, an O that was chosen beside its cell's widest void", "cell's_gap_eV": {"r²SCAN": 1.0, "HSE06": 2.11, "DD-PBE0": 2.89, "HISS": 3.0, "HSE06, relaxed": 2.18}, "charges": [{"charge": "0", "starting_structures": "36", "it_is": "an N₂ molecule", "bonds": ["N–N at 1.099 Å"], "its_anions": [{"atom": "N", "its_metals_(and_how_many_O_each_has)": "In at 2.60 Å (4 O)", "Bader_charge_e": -0.12}, {"atom": "N", "its_metals_(and_how_many_O_each_has)": "Zn at 2.42 Å (4 O)", "Bader_charge_e": -0.05}], "from_the_chosen_site_Å": 5.75, "film's_change": {"furthest_move": "In by 1.12 Å", "move_over_0.5_Å": "1 In, 6 O and 3 Zn", "bonds_broken": "2 In–O, 1 Ga–O and 3 Zn–O", "bonds_made": "2 In–O, 1 Ga–O and 3 Zn–O"}, "atoms_within_3.5_Å_xyz": "N -0.11 -0.09 0.53; N 0.11 0.09 -0.53; O 0.73 -2.15 -1.04; O -0.71 2.41 -0.80; O -2.57 -0.03 0.96; O 1.89 -1.12 1.76; Zn -0.87 1.34 -2.35; Zn 0.96 -2.56 0.87; Zn -2.33 1.78 0.00; O 0.91 1.88 2.11; O 2.46 1.41 -0.90; In 3.04 -0.01 0.39; In -1.58 -1.43 2.20; Ga -0.71 -2.05 -2.17; In 1.17 3.03 0.01; Zn 1.07 0.13 3.07; O -0.98 -0.46 -3.17", "its_own_atoms'_wavenumbers_cm⁻¹": [2311, 338, 305, 234, 208, 175], "formation_energy_eV": {"r²SCAN": 2.36, "HSE06": 2.74, "DD-PBE0": 2.71, "HISS": 2.56, "HSE06, relaxed": 2.72}, "to_add_for_a_free_energy_eV": {"against": "1 bar of N₂"}}], "notes": ["At charge 0, the film doesn't go back once the defect is undone, but in r²SCAN stays 0.21 eV over where it began."], "note_on_the_runs": "A run of rough relaxations has up to four, with the time of all and the steps of the longest.", "run_times": ["rough r²SCAN relaxations of a search, in our DFT code, 11 runs (162 to 164 atoms): 107 to 933 s each on 4 vCPUs (AMD EPYC, Intel Xeon).", "relaxations with a learned potential, and not DFT (164 atoms): 7 s on one shared H100.", "r²SCAN relaxation and single point, in our DFT code, 3 runs (162 to 164 atoms): 140 to 181 s each on 8 vCPUs (AMD EPYC).", "single points in HSE06, DD-PBE0, HISS, with the search for lower states, in our DFT code (164 atoms): 43 s on one H100.", "HSE06 relaxation and single point, in our DFT code (164 atoms): 22 s on one H100.", "r²SCAN force constants by finite differences, in our DFT code, 2 runs (162 to 164 atoms): 533 to 864 s each on 8 vCPUs (Intel Xeon).", "the molecule N₂ in each method, with its modes, in our DFT code (2 atoms): 130 s on 8 vCPUs (AMD EPYC).", "rough r²SCAN relaxations of a search, in our DFT code (162 atoms): 36 s on 8 vCPUs (AMD EPYC).", "single points in HSE06, DD-PBE0, HISS, with the search for lower states, in our DFT code (162 atoms): 43 s on one H200.", "HSE06 relaxation and single point, in our DFT code (162 atoms): 19 s on one H200.", "single points in r²SCAN, HSE06, DD-PBE0, HISS, with the search for lower states, in our DFT code (162 atoms): 98 s on one H200.", "single points in HSE06, with the search for lower states, in our DFT code (162 atoms): 36 s on one H200."]}